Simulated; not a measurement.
{"series": "added X (7.7 per nm², or 3/2 for each (1×1) cell of the unreconstructed face), on a rearranged form of bare C54-TiSi₂(001)", "what_changes": "the halogen X", "about": "These values are gathered from the members' own records, and the series may have further members that aren't given here. A pair of members is compared in the methods that have both. The methods disagree on it if two put it in opposite orders, each by more than any stated margin, and it's otherwise too close to tell if one is within that margin. Signs are counted likewise. A percentage is null where the mean size is within the margin. Agreement between methods doesn't show that they're right.", "quantities": [{"quantity": "the mean energy of 1/2 X₂(g) → X(surface), in eV", "methods_and_checks": ["r²SCAN+rVV10, on the lowest structures that a search on learned potentials and DFT's relaxations found. A mean or a change counts from the starting surface. RPBE and rev-vdW-DF2 are single points on the r²SCAN+rVV10 structures and lattice, and of those only rev-vdW-DF2 has dispersion. The cell keeps the untreated lattice, so a modified layer can be strained. Energies have no zero-point, thermal or spin–orbit terms, and none is a barrier. These values haven't been checked against measurements. The starting surface is a rearranged form, which a search with nothing added found below the surface as it was first made."], "members": [{"member": "F", "note": "Back bonds broken in the cell: 35. Added atoms that lie beneath a neighbour: 1. Atoms other than H, N, O, S and halogens that lie over 1.2 Å from the starting places that they best match: 10 Si (up to 3.4 Å; 1 lifted by over 1.5 Å, and at most 2.7) and 3 Ti (up to 4.4 Å). With so many moved, another matching of the atoms could give far fewer broken and new bonds. New bonds among the surface's own atoms: 2 Ti–Ti, 14 Si–Ti and 13 Si–Si.", "r²SCAN+rVV10": -4.46, "RPBE": -3.87, "rev-vdW-DF2": -4.22}, {"member": "Cl", "note": "Back bonds broken in the cell: 17. Added atoms that lie beneath a neighbour: 0. Atoms other than H, N, O, S and halogens that lie over 1.2 Å from the starting places that they best match: 4 Si (up to 4.1 Å) and 2 Ti (up to 3.3 Å; 1 lifted by over 1.5 Å, and at most 2.2). New bonds among the surface's own atoms: 6 Si–Ti and 10 Si–Si. These changes count from the rearranged start. Of the back bonds of the surface as it was first made it breaks fewer (9), so some may only undo that rearrangement.", "r²SCAN+rVV10": -2.46, "RPBE": -1.9, "rev-vdW-DF2": -2.32}, {"member": "Br", "note": "Back bonds broken in the cell: 17. Added atoms that lie beneath a neighbour: 0. Atoms other than H, N, O, S and halogens that lie over 1.2 Å from the starting places that they best match: 4 Si (up to 2.9 Å) and 2 Ti (up to 4.1 Å; 1 lifted by over 1.5 Å, and at most 2.4). New bonds among the surface's own atoms: 10 Si–Ti and 9 Si–Si. These changes count from the rearranged start. Of the back bonds of the surface as it was first made it breaks fewer (8), so some may only undo that rearrangement.", "r²SCAN+rVV10": -2.12, "RPBE": -1.51, "rev-vdW-DF2": -2.0}, {"member": "I", "note": "Back bonds broken in the cell: 17. Added atoms that lie beneath a neighbour: 0. Atoms other than H, N, O, S and halogens that lie over 1.2 Å from the starting places that they best match: 5 Si (up to 2.9 Å) and 2 Ti (up to 4.1 Å; 1 lifted by over 1.5 Å, and at most 2.6). New bonds among the surface's own atoms: 9 Si–Ti and 10 Si–Si. These changes count from the rearranged start. Of the back bonds of the surface as it was first made it breaks fewer (8), so some may only undo that rearrangement.", "r²SCAN+rVV10": -1.62, "RPBE": -0.98, "rev-vdW-DF2": -1.55}], "agreement": {"margin": 0.03, "all methods": {"on_each_member's_sign": {"agree": 4, "disagree": 0}, "on_each_pair's_order": {"agree": 6, "disagree": 0}}, "RPBE against r²SCAN+rVV10": {"on_each_member's_sign": {"agree": 4, "disagree": 0}, "on_each_pair's_order": {"agree": 6, "disagree": 0}, "mean_difference": 0.6, "mean_absolute_difference_as_percent_of_the_mean_size": 22.5, "mean_absolute_difference_in_changes_between_members_as_percent_of_their_mean_size": 2.9}, "rev-vdW-DF2 against r²SCAN+rVV10": {"on_each_member's_sign": {"agree": 4, "disagree": 0}, "on_each_pair's_order": {"agree": 6, "disagree": 0}, "mean_difference": 0.143, "mean_absolute_difference_as_percent_of_the_mean_size": 5.3, "mean_absolute_difference_in_changes_between_members_as_percent_of_their_mean_size": 6.0}}}, {"quantity": "the change of the work function, in eV", "methods_and_checks": ["r²SCAN+rVV10, on the lowest structures that a search on learned potentials and DFT's relaxations found. A mean or a change counts from the starting surface. RPBE and rev-vdW-DF2 are single points on the r²SCAN+rVV10 structures and lattice, and of those only rev-vdW-DF2 has dispersion. The cell keeps the untreated lattice, so a modified layer can be strained. Energies have no zero-point, thermal or spin–orbit terms, and none is a barrier. These values haven't been checked against measurements. The starting surface is a rearranged form, which a search with nothing added found below the surface as it was first made. A rebuilt layer's shift of levels depends on the structure that its search ended in, which all the methods share. In 76 such layers a second search moved it by a mean 22% (0.24 eV) in r²SCAN+rVV10, and by up to 2 eV, with a change of sign. It moved 78 plain overlayers' shifts by a mean 4%, and seven of those by 0.05 to 0.5 eV."], "members": [{"member": "F", "r²SCAN+rVV10": 0.43, "RPBE": 0.45, "rev-vdW-DF2": 0.46}, {"member": "Cl", "r²SCAN+rVV10": 1.02, "RPBE": 1.01, "rev-vdW-DF2": 0.99}, {"member": "Br", "r²SCAN+rVV10": 0.9, "RPBE": 0.83, "rev-vdW-DF2": 0.82}, {"member": "I", "r²SCAN+rVV10": 0.6, "RPBE": 0.53, "rev-vdW-DF2": 0.52}], "agreement": {"margin": 0.03, "all methods": {"on_each_member's_sign": {"agree": 4, "disagree": 0}, "on_each_pair's_order": {"agree": 6, "disagree": 0}}, "RPBE against r²SCAN+rVV10": {"on_each_member's_sign": {"agree": 4, "disagree": 0}, "on_each_pair's_order": {"agree": 6, "disagree": 0}, "mean_difference": -0.0325, "mean_absolute_difference_as_percent_of_the_mean_size": 5.8, "mean_absolute_difference_in_changes_between_members_as_percent_of_their_mean_size": 15.9}, "rev-vdW-DF2 against r²SCAN+rVV10": {"on_each_member's_sign": {"agree": 4, "disagree": 0}, "on_each_pair's_order": {"agree": 6, "disagree": 0}, "mean_difference": -0.04, "mean_absolute_difference_as_percent_of_the_mean_size": 7.5, "mean_absolute_difference_in_changes_between_members_as_percent_of_their_mean_size": 18.4}}}, {"quantity": "the energy to take off TiX₄(g), in eV", "methods_and_checks": ["r²SCAN+rVV10. Each value is one local removal from the lowest structure that a search found, with ligands from within 5 Å. What stays behind was only relaxed, so a value is an upper bound, and can jump by several eV between members with the atom that was within reach and how well its hole heals. All the methods share those structures, so their agreement doesn't make such a jump a trend in etching. None has been checked against a measurement. RPBE and rev-vdW-DF2 are single points on the r²SCAN+rVV10 structures and lattice, and of those only rev-vdW-DF2 has dispersion. The cell keeps the untreated lattice, so a modified layer can be strained. Energies have no zero-point, thermal or spin–orbit terms, and none is a barrier."], "members": [{"member": "F", "note": "Bonds cut: 5 Si–Ti, 6 Ti–F and 3 Si–F. It had 2 of its 4 ligands, but by the net change it left 1 of those behind, and took 3 from other atoms.", "r²SCAN+rVV10": 3.49, "RPBE": 1.07, "rev-vdW-DF2": 2.81}, {"member": "Cl", "note": "Bonds cut: 7 Si–Ti, 4 Si–Cl and 1 Ti–Cl. It had 2 of its 4 ligands, and took 2 from other atoms. With the rest in its lowest known form it would be 1.04 eV in r²SCAN+rVV10.", "r²SCAN+rVV10": 1.62, "RPBE": -0.46, "rev-vdW-DF2": 1.62}, {"member": "Br", "note": "Bonds cut: 7 Si–Ti, 3 Si–Br and 2 Ti–Br. It had 1 of its 4 ligands, and took 3 from other atoms.", "r²SCAN+rVV10": 1.49, "RPBE": -0.88, "rev-vdW-DF2": 1.48}, {"member": "I", "note": "Bonds cut: 7 Si–Ti, 4 Si–I and 2 Ti–I. It had 1 of its 4 ligands, and took 3 from other atoms.", "r²SCAN+rVV10": 1.37, "RPBE": -1.28, "rev-vdW-DF2": 1.48}], "agreement": {"margin": 0.03, "all methods": {"on_each_member's_sign": {"agree": 1, "disagree": 3}, "on_each_pair's_order": {"agree": 5, "disagree": 0, "too_close_to_tell": 1}}, "RPBE against r²SCAN+rVV10": {"on_each_member's_sign": {"agree": 1, "disagree": 3}, "on_each_pair's_order": {"agree": 6, "disagree": 0}, "mean_difference": -2.38, "mean_absolute_difference_as_percent_of_the_mean_size": 119.4, "mean_absolute_difference_in_changes_between_members_as_percent_of_their_mean_size": 27.1}, "rev-vdW-DF2 against r²SCAN+rVV10": {"on_each_member's_sign": {"agree": 4, "disagree": 0}, "on_each_pair's_order": {"agree": 5, "disagree": 0, "too_close_to_tell": 1}, "mean_difference": -0.145, "mean_absolute_difference_as_percent_of_the_mean_size": 10.0, "mean_absolute_difference_in_changes_between_members_as_percent_of_their_mean_size": 36.7}}}, {"quantity": "the energy to take off SiX₄(g), in eV", "methods_and_checks": ["r²SCAN+rVV10. Each value is one local removal from the lowest structure that a search found, with ligands from within 5 Å. What stays behind was only relaxed, so a value is an upper bound, and can jump by several eV between members with the atom that was within reach and how well its hole heals. All the methods share those structures, so their agreement doesn't make such a jump a trend in etching. None has been checked against a measurement. RPBE and rev-vdW-DF2 are single points on the r²SCAN+rVV10 structures and lattice, and of those only rev-vdW-DF2 has dispersion. The cell keeps the untreated lattice, so a modified layer can be strained. Energies have no zero-point, thermal or spin–orbit terms, and none is a barrier."], "members": [{"member": "F", "note": "Bonds cut: 2 Ti–F and 1 Si–F. It had 4 of its 4 ligands already.", "r²SCAN+rVV10": 0.84, "RPBE": -0.39, "rev-vdW-DF2": 0.53}, {"member": "Cl", "note": "Bonds cut: 3 Si–Si, 3 Si–Ti, 4 Ti–Cl and 2 Si–Cl. It had 1 of its 4 ligands, and took 3 from other atoms.", "r²SCAN+rVV10": 2.43, "RPBE": 0.54, "rev-vdW-DF2": 2.65}, {"member": "Br", "note": "Bonds cut: 4 Si–Ti, 3 Si–Si, 2 Si–Br and 3 Ti–Br. It had 1 of its 4 ligands, and took 3 from other atoms. Its own record lists a doubt.", "r²SCAN+rVV10": 2.32, "RPBE": -0.05, "rev-vdW-DF2": 2.43}, {"member": "I", "note": "Bonds cut: 4 Si–Ti, 3 Si–Si, 3 Si–I and 3 Ti–I. It had 1 of its 4 ligands, and took 3 from other atoms.", "r²SCAN+rVV10": 2.04, "RPBE": -0.54, "rev-vdW-DF2": 2.39}], "agreement": {"margin": 0.03, "all methods": {"on_each_member's_sign": {"agree": 1, "disagree": 3}, "on_each_pair's_order": {"agree": 5, "disagree": 1}}, "RPBE against r²SCAN+rVV10": {"on_each_member's_sign": {"agree": 1, "disagree": 3}, "on_each_pair's_order": {"agree": 5, "disagree": 1}, "mean_difference": -2.02, "mean_absolute_difference_as_percent_of_the_mean_size": 105.8, "mean_absolute_difference_in_changes_between_members_as_percent_of_their_mean_size": 89.7}, "rev-vdW-DF2 against r²SCAN+rVV10": {"on_each_member's_sign": {"agree": 4, "disagree": 0}, "on_each_pair's_order": {"agree": 6, "disagree": 0}, "mean_difference": 0.0925, "mean_absolute_difference_as_percent_of_the_mean_size": 13.0, "mean_absolute_difference_in_changes_between_members_as_percent_of_their_mean_size": 41.4}}}, {"quantity": "the energy to take off TiX(g), in eV", "methods_and_checks": ["r²SCAN+rVV10. Each value is one local removal from the lowest structure that a search found, with ligands from within 5 Å. What stays behind was only relaxed, so a value is an upper bound, and can jump by several eV between members with the atom that was within reach and how well its hole heals. All the methods share those structures, so their agreement doesn't make such a jump a trend in etching. None has been checked against a measurement. RPBE and rev-vdW-DF2 are single points on the r²SCAN+rVV10 structures and lattice, and of those only rev-vdW-DF2 has dispersion. The cell keeps the untreated lattice, so a modified layer can be strained. Energies have no zero-point, thermal or spin–orbit terms, and none is a barrier."], "members": [{"member": "Cl", "note": "Bonds cut: 2 Si–Ti and 3 Ti–Cl. It had 1 of its 1 ligand already.", "r²SCAN+rVV10": 5.43, "RPBE": 4.66, "rev-vdW-DF2": 5.65}, {"member": "Br", "note": "Bonds cut: 2 Si–Ti and 3 Ti–Br. It had 1 of its 1 ligand already.", "r²SCAN+rVV10": 5.54, "RPBE": 4.77, "rev-vdW-DF2": 5.76}], "agreement": {"margin": 0.03, "all methods": {"on_each_member's_sign": {"agree": 2, "disagree": 0}, "on_each_pair's_order": {"agree": 1, "disagree": 0}}, "RPBE against r²SCAN+rVV10": {"on_each_member's_sign": {"agree": 2, "disagree": 0}, "on_each_pair's_order": {"agree": 1, "disagree": 0}, "mean_difference": -0.77, "mean_absolute_difference_as_percent_of_the_mean_size": 14.0, "mean_absolute_difference_in_changes_between_members_as_percent_of_their_mean_size": 0.0}, "rev-vdW-DF2 against r²SCAN+rVV10": {"on_each_member's_sign": {"agree": 2, "disagree": 0}, "on_each_pair's_order": {"agree": 1, "disagree": 0}, "mean_difference": 0.22, "mean_absolute_difference_as_percent_of_the_mean_size": 4.0, "mean_absolute_difference_in_changes_between_members_as_percent_of_their_mean_size": 0.0}}}]}